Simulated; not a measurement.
{"formula": "Ga2(SeO3)3", "space_group": "P6_3/m", "property": "Bader charges", "method": {"name": "r²SCAN, with Bader's analysis of the density", "program": "our DFT code", "known_error": "In our tests on over 100 crystals, our DFT code's and VASP's mean charges of an element differed by 0.01 e in the median, and by about 0.3 e at most, in perchlorates, where our DFT code's match a calculation with all the electrons."}, "notes": ["A Bader charge is not an oxidation state: in a salt it's usually smaller, and in an alloy it also counts how the atoms share the space.", "Our own script averages the atoms' charges, and gives any maximum of the density on a bond between two like atoms of a non-metal or metalloid to those atoms.", "The remaining notes are on the crystal's structure and ground state.", "The gap in r²SCAN is typically 20 to 30% too narrow, by our tests."], "structure": {"cell": {"a": 8.782, "c": 7.409}, "sites": [["Ga", "4f", "1/3", "2/3", 0.0577], ["Se", "6h", 0.513, 0.0477, 0.25], ["O", "6h", 0.1598, 0.6569, 0.25], ["O", "12i", 0.141, 0.4824, 0.576]], "relaxed_in": "r²SCAN", "starting_structure": "a guess, made by putting other elements into another crystal's structure, and relaxing or resizing it with learned potentials"}, "values": {"mean_charges_e": {"Ga": 2.04, "Se": 2.11, "O": -1.16}, "mean_basin_volumes_Å3": {"Ga": 7.1, "Se": 14.9, "O": 14.4}}, "ground_state": {"method": "r²SCAN", "program": "our DFT code", "energy_above_hull_meV_per_atom": 0, "magnetic_order": "none"}, "notes_on_the_results": {"notes": ["The basins leave out 24% of the cell, where the density is under 0.001 electrons per bohr³."]}, "run_times": {"this_property": ["Our DFT code, r²SCAN single point with Bader charges (28 atoms, 5×5×5 k-mesh): 18 s on 16 vCPUs (AMD EPYC)."]}}